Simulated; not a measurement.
{"film": "amorphous In–Ga–Zn oxide (In:Ga:Zn = 5:1:6)", "defect": "one Cl in place of an O", "series": "Cl atoms in place of O in amorphous In–Ga–Zn oxide (In:Ga:Zn = 5:1:6), from site to site", "method": "Plane-wave PAW DFT in our DFT code, at the one k-point (¼, ¼, ¼) and at the film's own fixed lattice. r²SCAN found the structures, with the middle of a smooth cutoff at 330 eV in the searches and then at 540 eV. HSE06, DD-PBE0 and HISS are single points at those structures, at 510 eV. DD-PBE0 has 1/ε∞ = 0.256 of exact exchange, by the film's calculated ε∞, and HISS is a double range-separated hybrid. An even number of electrons was relaxed without spin, and then tested for a lower magnetic state in r²SCAN, but not in the hybrids. \"HSE06, relaxed\" is no single point, but has each structure converged again in HSE06. At each charge DFT relaxed starting structures about the site. Where a first round of those gave a form of the wanted sort, with an even number of electrons, a learned potential proposed more. The lowest form of that sort was taken, which needn't be the lowest in the cell. Where hops were searched, it then settled, step by step, into any lower minimum that it reaches with its charge kept, either over less than 0.2 eV or, if that minimum is no hop away, by a way no higher than its lowest hop. The film wasn't annealed about it. At +1 it's the ion Cl⁻ at the chosen O's site, or within 2.5 Å of it. At −1, r²SCAN searched for a form that traps two further electrons on metals, of which one lies within 4.2 Å of that site or of the ion. Where there is none, or the level (+1/−1) lies over the conduction edge, it's a shallow donor as far as this search shows, and any such trap is at most metastable. Its starts had the ion at or beside its site, so that form and level are for an ion that has had no time to diffuse away. Parting into a neutral vacancy and a distant ion is often lower, and is estimated apart, where both were calculated. That adds the vacancy's formation energy to that of the added ion that is its cell's lowest in r²SCAN, with no interaction or barrier. Charge 0 wasn't searched, since all three traps of one electron that we tested gave it to the band in a larger cell. A hop moves the defect by over 1.5 Å, or changes which anions are bonded to each other. It keeps its charge all the way, and in r²SCAN has a barrier back of at least 0.15 eV. Ways on which the charge leaves for a band weren't aimed at, and don't count. A move of under 2.5 Å counts only if the ion both loses a metal and gains one. Changing places with an O was hardly searched. A hop may only cross the void that it's in, and leaving that can take several times as much, so the lowest doesn't show how mobile it is. Its hops were aimed at places between the film's atoms. Most leave its own site vacant, though an O may move in. Those by way of a second vacancy, which may be far lower, weren't searched. A hop's barrier is r²SCAN's highest saddle over the start, with no zero-point energy or correction for images. Where it has several, those within 0.1 eV of that one were tested too, and some lower ones, as where its prefactor is large. Its rate adds the waiting time over any of them that lengthens the wait by a quarter or more in some method. An untested one may still be the slowest. A rate is along that one way, and counts no time in any minimum but the start. A hop's end may fall further. A single hop may be undone, so these aren't the activation energies of diffusion. Climbing-image nudged elastic bands (NEBs) ran towards the likeliest neighbouring minima. A saddle was sought at each hump, and any that converged was relaxed down both sides, until saddles, or NEBs with no hump, joined the two ends, or a few rounds had run. The lowest hops found are given, with each sort of end in turn. Rates are from harmonic transition-state theory with quantum modes and no thermal expansion, times Skodje and Truhlar's tunnelling factor for a parabolic barrier. A prefactor is one saddle's rate divided by exp(−barrier/kT), so it includes the zero-point energy, which the barrier leaves out. Every method's rate has r²SCAN's prefactor, in which any other mode within 15 cm⁻¹ of zero counts as 15. The modes are the whole cell's, at the lower cutoff. Structures and charges are r²SCAN's. A way that was still unjoined after a few rounds of NEBs was dropped, unless those put it under every joined hop, in which case more were run. In, Ga and Zn count as bonded to O, F or N within 2.65, 2.35 and 2.5 Å, and to Cl within 0.35 more. Two anions are bonded within 2.1 Å, or 2.3 with Cl. A metal's count of O leaves out an added O₂. Its bond to O is broken or made if it passes that length by 0.15 Å on both sides.", "film's_making": "The film is modelled by 7 cubic, periodic and stoichiometric cells of 162 atoms, with no surface and no hydrogen of their own. A learned potential cooled each from a melt, at 10 K/ps from 1,900 to 700 K, at no pressure. 1 more of this film's cells was dropped for beginning to crystallise. r²SCAN relaxed the cells to zero pressure, though a cube keeps a shear stress of about 1 GPa, and aged them: it put a vacancy (neutral, and +2) or a proton at each O, or a hydride beside each metal atom, relaxed, undid that and relaxed again, and kept any form that was over 0.04 eV lower with no O–O or metal–metal bond. A wider search can still find lower ones. A sputtered or ALD film isn't made so, and its structure may differ.", "known_errors": "At 14 sites of seven such defects in two compositions, r²SCAN's search was repeated with about twice the starts and paths. Two, of F and Cl in an O's place, found lower starts and hadn't ended. Of the others' 14 lowest barriers, eight stayed within 0.05 eV, and six fell, by 3 to 23%, so a lower hop is often missed. Converged again in cells four times as large, in r²SCAN at the lower cutoff, 13 barriers moved by 0.06 eV (root mean square; 4% of their mean), and one of them by about 20%. Another, which moves 26 atoms, didn't converge there. At the same structures, 94 r²SCAN barriers, none of them O₂'s, differed in VASP by 0.05 eV (root mean square; 4% of their mean), and the oxide ion's by 9%. Against the RPA at the same structures, 131 barriers of F, Cl, N₂ and the oxide ion differed by 8% in r²SCAN, 4% in HSE06, 5% in DD-PBE0 and 14% in HISS (root mean squares, over their mean of 1.3 eV). These defects' prefactors weren't tested, and nor was the harmonic approximation.", "lab_check": "We know of no measured barrier or rate that is surely this defect's, so these values are unchecked.", "cell": {"atoms": "In30 Ga6 Zn36 O90", "side_Å": 12.78, "film's_density_g/cm³": 6.14}, "site": "cell 3, site 73 (GaZn3), an O that was chosen at random, apart from its cell's others", "charges": [{"charge": "+1", "start": {"it_is": "a chloride ion", "its_anions": [{"atom": "Cl", "its_metals_(and_how_many_O_each_has)": "Zn at 2.38 Å (3 O), Zn at 2.44 Å (3 O), Zn at 2.44 Å (4 O)", "Bader_charge_e": -0.65}]}, "search": "108 relaxations at neighbouring places, 35 NEBs and 27 saddles, some of which may be the same", "hops": [{"hop": "Cl shifts within its site", "its_move_Å": 1.69, "its_metals": {"kept": "Zn2", "lost": "Zn", "gained": "In"}, "from_its_site_at_the_start_and_the_end_Å": [1.0, 0.9], "an_O_ends_within_1_Å_of_where_it_was": false, "saddles_on_the_way": 3, "at_the_highest": "a rearrangement on the way", "film's_change": {"furthest_move": "O by 2.30 Å", "move_over_0.5_Å": "5 O, 1 Cl and 1 In", "bonds_broken": "6 In–O and 1 Zn–O", "bonds_made": "5 In–O and 3 Zn–O"}, "saddle": {"its_unstable_mode_moves_most": "O", "its_anions": [{"atom": "Cl", "its_metals_(and_how_many_O_each_has)": "Zn at 2.37 Å (3 O), Zn at 2.38 Å (3 O), Zn at 2.44 Å (3 O)", "Bader_charge_e": -0.65}], "moving_O's_metals": "Zn at 1.86 Å (3 O), In at 2.05 Å (5 O), In at 2.16 Å (6 O)", "atoms_within_3.5_Å_of_the_moving_O_xyz": "O 0.00 0.00 0.00; Zn 1.58 -0.59 -0.79; In 0.34 1.63 1.19; In -2.13 0.02 0.33; O -1.94 1.62 -1.06; O -1.47 1.16 2.05; O 1.16 0.03 -2.70; O -1.76 -2.11 1.15; Zn -0.12 -2.11 2.12; Cl 1.40 -2.65 0.36; In -0.51 1.42 -2.66; O 1.76 2.77 0.08; O 3.37 -0.10 -0.69", "imaginary_wavenumber_cm⁻¹": 95}, "end": {"it_is": "a chloride ion", "its_anions": [{"atom": "Cl", "its_metals_(and_how_many_O_each_has)": "Zn at 2.25 Å (3 O), Zn at 2.61 Å (3 O), In at 2.86 Å (5 O)", "Bader_charge_e": -0.68}]}, "end_over_the_start_eV": {"r²SCAN": 0.39, "HSE06": 0.47, "DD-PBE0": 0.48, "HISS": 0.63}, "barrier_eV": {"r²SCAN": 0.57, "HSE06": 0.58, "DD-PBE0": 0.58, "HISS": 0.61, "HSE06, relaxed": 0.59}, "barrier's_range_across_methods": {"eV": 0.04, "percent_of_their_mean": 7}, "zero-point_change_eV": 0.02, "rates": {"100 °C": {"prefactor_THz": 0.93, "log10_of_the_rate_per_second": {"r²SCAN": 4.3, "HSE06": 4.2, "DD-PBE0": 4.2, "HISS": 3.7, "HSE06, relaxed": 4.0}, "range_in_decades": 0.6}, "250 °C": {"prefactor_THz": 1.0, "log10_of_the_rate_per_second": {"r²SCAN": 6.5, "HSE06": 6.4, "DD-PBE0": 6.4, "HISS": 6.1, "HSE06, relaxed": 6.3}, "range_in_decades": 0.4}, "400 °C": {"prefactor_THz": 1.0, "log10_of_the_rate_per_second": {"r²SCAN": 7.7, "HSE06": 7.7, "DD-PBE0": 7.7, "HISS": 7.4, "HSE06, relaxed": 7.6}, "range_in_decades": 0.3}}, "notes": ["At the end, relaxing in HSE06 led to another structure, with a move of 1.4 Å, so that has no value.", "In HISS there is little or no barrier back, so the end wouldn't last."]}], "barriers_of_the_other_hops_that_were_found,_in_r²SCAN_at_the_lower_cutoff_eV": [2.81], "notes": ["While its hops were searched, it settled 0.51 eV under the first search's lowest form, in r²SCAN, and they start from there."]}], "note_on_the_runs": "A run of rough relaxations has up to four, with the time of all and the steps of the longest.", "run_times": ["rough r²SCAN relaxations of a search, in our DFT code, 30 runs (162 atoms): 362 to 1,822 s each on 4 vCPUs (AMD EPYC, Intel Xeon).", "rough r²SCAN bands, with their saddles and descents, in our DFT code, 35 runs (162 atoms): 161 to 10,326 s each on 4 vCPUs (AMD EPYC, Intel Xeon).", "r²SCAN saddle search and single point, in our DFT code (162 atoms): 321 s on 8 vCPUs (Intel Xeon).", "single points in HSE06, DD-PBE0, HISS, with the search for lower states, in our DFT code, 2 runs (162 atoms): 52 to 59 s each on one H100.", "HSE06 saddle search and single point, in our DFT code (162 atoms): 28 s on one H100.", "r²SCAN relaxation and single point, in our DFT code (162 atoms): 563 s on 8 vCPUs (Intel Xeon).", "HSE06 relaxation and single point, in our DFT code (162 atoms): 29 s on one H100.", "the whole cell's rough r²SCAN force constants, by finite differences, in our DFT code, 2 runs (162 atoms): 204 to 216 s each on one H100."]}